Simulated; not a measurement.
{"material": "F-43m AlAs(110) on P-43m Cu₃VSe₄(110)", "family": "junctions of semiconductors and insulators", "design": {"substrate": "Cu3VSe4", "film": "AlAs", "fit": 1}, "method": "One abrupt interface between two stoichiometric slabs in vacuum, at 0 K, with the film strained to the substrate. Indices are on the axes of each space group's standard setting. Each crystal was relaxed beforehand in r²SCAN+rVV10 in VASP. The learned potential PET-MAD ranked its faces and endings, and with D3 chose the arrangement, and but for magnetic metals and some other magnets set the film's thinning and inner displacements and each slab's far face, which DFT holds as they are. r²SCAN+rVV10 in our DFT code (PAW, 480 eV, dipole correction) relaxed up to 6 Å on each side of the interface, and the same atoms of each slab alone, for up to three pairs of endings. The values are those of the pair with the highest work of separation less the cost of its two cuts, which is the potential's less what the bare slabs gain in DFT. Band edges are those of the unstrained bulk crystals in HSE06, plus any spin–orbit shift from r²SCAN in VASP, lined up by the atoms' potentials in each slab's middle, and followed to the interface along any field there.", "check_against_measurements": {"summary": "The valence offsets were compared with published measurements on 103 pairs, whatever face was measured, and the conduction offsets on 40, many of them derived from measured gaps. They were 0.91 and 0.93 eV off (root mean square). Half of the valence offsets were within 0.38 eV, but 19 missed by over 1 eV, and the worst by 3.9 eV. Sorted afterwards, those with a face that is said to be made neutral by a partly filled plane, or with a warning of a field, did no better than predicting no change, and those with a gap of over 6 eV were about 1.2 eV off. The work and the dipole are unchecked. About a fifth of the library was added after this comparison: most of its magnets, ordered alloys and semimetals, every crystal of over 24 atoms, and those with Pr, Nd or a noble gas.", "properties": {"valence offset": {"bar": "missed, with a mean error in a change of 0.92 eV, against a bar of 0.35 and 1.76 for predicting no change", "least_change_taken_as_resolved": "0.95 eV"}, "conduction offset": {"bar": "missed, with a mean error in a change of 0.70 eV, against a bar of 0.35 and 1.42 for predicting no change", "least_change_taken_as_resolved": "0.95 eV"}}}, "known_limit": "Our DFT code often warns that a k-mesh, which is shifted off Γ, lacks the crystal's symmetry. For 107 bulk crystals with that warning, the HSE06 gaps were within 0.1 eV of VASP's. Its effect on the slabs is untested.", "warnings": ["Nothing tests how far the two crystals would react in time, or whether this interface could be grown. Other faces, endings or oxygen contents can give very different values."], "caution": "Some of these results are doubtful; see the notes after them.", "substrate": {"formula": "Cu3VSe4", "space_group": "P-43m", "lattice_lengths_A": [5.546, 5.546, 5.546], "face": "(110)", "cells_in_the_ending": 1, "outer_planes_before_relaxing": "CuSe, CuVSe₂ at 2.0 Å (the cut goes through a plane of Cu₂Se₂, and leaves it partly filled, with CuSe)", "on_the_relaxed_bare_face": "each element's outermost atom lies at a depth of 0.0 Å for Se, 0.3 Å for Cu and 1.9 Å for V", "hse06_gap_eV": 1.7, "r2scan_rvv10_gap_without_spin_orbit_coupling_eV": 0.99, "spin_orbit_coupling_included": true, "bare_ionisation_energy_eV": 5.08, "bare_electron_affinity_eV": 3.38}, "film": {"formula": "AlAs", "space_group": "F-43m", "lattice_lengths_A": [5.667, 5.667, 5.667], "face": "(110)", "cells_in_the_ending": 1, "outer_planes_before_relaxing": "AlAs, AlAs at 2.0 Å", "on_the_relaxed_bare_face": "each element's outermost atom lies at a depth of 0.0 Å for As and 0.7 Å for Al", "note": "The lattice lengths are the unstrained crystal's, and the bare levels the strained film's.", "hse06_gap_eV": 1.98, "r2scan_rvv10_gap_without_spin_orbit_coupling_eV": 1.76, "spin_orbit_coupling_included": true, "bare_ionisation_energy_eV": 5.66, "bare_electron_affinity_eV": 3.68}, "fit": "2 cells of AlAs(110) on 1 of Cu₃VSe₄(110), with [001] along [001], in 43.5 Å² and 84 atoms; the film is strained by −2.1% and −2.1% in the plane and +1.4% along its normal", "values": {"valence_offset_eV": -0.1, "conduction_offset_eV": 0.18, "work_of_separation_J_per_m2": 0.87, "shortest_distance_across_A": 2.3, "interface_dipole_eV": 0.48, "alignment": "between types I and II, as the two valence edges are nearly level"}, "standard_errors": {}, "definitions": {"valence_offset_eV": "The film's valence edge less the substrate's.", "conduction_offset_eV": "The film's conduction edge less the substrate's.", "work_of_separation_J_per_m2": "The energy to part the interface into two relaxed slabs, with the film still strained.", "shortest_distance_across_A": "The shortest distance between an atom of the substrate and one of the film.", "interface_dipole_eV": "How far joining raises the film's levels against the substrate's, from where a common vacuum level puts them."}, "search": ["the learned potential PET-MAD, with D3's dispersion, relaxed 32 placings, and has a work of separation of 0.89 J/m² for this one", "Cu₃VSe₄ ends, before relaxing and in one cell of its face, in CuSe, CuVSe₂ at 2.0 Å (the cut goes through a plane of Cu₂Se₂, and leaves it partly filled, with CuSe)", "AlAs ends, before relaxing and in one cell of its face, in AlAs, AlAs at 2.0 Å"], "other_endings": [], "bonding": "shortest distance across 2.30 Å (As–Cu, the film's atom first); contacts within 1.17 times their covalent radii and 0.7 Å of both atoms' shortest: As–Cu 2.3 per nm² at 2.30 Å, Al–Se 2.3 per nm² at 2.53 Å", "structure": {"cell_A": [[5.546, 0.0, 0.0], [0.0, 7.844, 0.0], [0.0, 0.0, 56.0]], "symbols": "Cu Se Cu V Se Se Se Cu Cu Se Cu V Se Se Se Cu Cu Se Cu V Se Se Se Cu Cu Se Cu V Se Se Se Cu Cu Se Cu V Se Se Se Cu Cu Se Cu V Se Se Se Cu Al As Al As Al As Al As Al As Al As Al As Al As Al As Al As Al As Al As Al As Al As Al As Al As Al As Al As", "substrate_atoms": 48, "positions_from_the_learned_potential_A": [[3.09, 2.01, 7.47], [4.11, 0.02, 7.01], [5.54, 0.0, 8.91], [2.76, 7.82, 8.94], [1.38, 1.98, 8.99], [1.46, 5.95, 8.86], [4.13, 7.82, 10.85], [2.73, 5.87, 10.88], [2.79, 1.95, 10.91], [4.13, 3.93, 10.94], [0.0, 3.92, 12.86], [2.77, 3.92, 12.86], [1.42, 5.84, 12.86], [1.42, 2.0, 12.86], [4.13, 3.92, 14.78], [2.77, 1.96, 14.82], [2.77, 5.88, 14.82], [4.13, 0.0, 14.86], [0.0, 0.0, 16.78], [2.77, 0.0, 16.78], [1.42, 1.92, 16.78], [1.42, 5.92, 16.78], [4.13, 0.0, 18.7], [2.77, 5.88, 18.74], [2.77, 1.96, 18.74], [4.13, 3.92, 18.78], [0.0, 3.92, 20.71], [2.77, 3.92, 20.71], [1.42, 5.84, 20.71], [1.42, 2.0, 20.71], [4.13, 3.92, 22.63], [2.77, 1.96, 22.67], [2.77, 5.88, 22.67], [4.13, 0.0, 22.71], [0.0, 0.0, 24.63], [2.77, 0.0, 24.63], [1.42, 1.92, 24.63], [1.42, 5.92, 24.63], [4.13, 0.0, 26.54], [2.8, 5.86, 26.57], [2.76, 1.97, 26.59], [4.16, 3.91, 26.63], [0.03, 3.9, 28.57], [2.79, 3.9, 28.53], [1.43, 5.83, 28.53], [1.5, 2.02, 28.6], [4.09, 3.82, 30.48], [2.38, 5.44, 30.64], [0.1, 3.92, 48.29], [1.26, 5.88, 48.99], [2.41, 5.88, 46.82], [3.84, 3.92, 46.69], [5.22, 3.92, 44.67], [1.1, 5.88, 44.72], [2.42, 5.88, 42.67], [3.84, 3.92, 42.67], [5.2, 3.92, 40.64], [1.07, 5.88, 40.63], [2.42, 5.88, 38.6], [3.84, 3.92, 38.6], [5.2, 3.92, 36.58], [1.07, 5.88, 36.57], [2.44, 5.86, 34.54], [3.85, 3.9, 34.54], [5.38, 3.86, 32.65], [1.12, 5.91, 32.49], [0.1, 7.84, 48.29], [1.26, 1.96, 48.99], [2.41, 1.96, 46.82], [3.84, 7.84, 46.69], [5.22, 7.84, 44.67], [1.1, 1.96, 44.72], [2.42, 1.96, 42.67], [3.84, 7.84, 42.67], [5.2, 7.84, 40.64], [1.07, 1.96, 40.63], [2.42, 1.96, 38.6], [3.84, 7.84, 38.6], [5.21, 0.01, 36.6], [1.08, 1.97, 36.57], [2.37, 1.99, 34.47], [3.81, 0.02, 34.59], [0.02, 0.13, 32.96], [1.29, 1.98, 32.27]], "relaxed_positions_A": [[3.09, 2.01, 7.47], [4.11, 0.02, 7.01], [5.54, 0.0, 8.91], [2.76, 7.82, 8.94], [1.38, 1.98, 8.99], [1.46, 5.95, 8.86], [4.13, 7.82, 10.85], [2.73, 5.87, 10.88], [2.79, 1.95, 10.91], [4.13, 3.93, 10.94], [0.0, 3.92, 12.86], [2.77, 3.92, 12.86], [1.42, 5.84, 12.86], [1.42, 2.0, 12.86], [4.13, 3.92, 14.78], [2.77, 1.96, 14.82], [2.77, 5.88, 14.82], [4.13, 0.0, 14.86], [0.0, 0.0, 16.78], [2.77, 0.0, 16.78], [1.42, 1.92, 16.78], [1.42, 5.92, 16.78], [4.13, 0.0, 18.7], [2.77, 5.88, 18.74], [2.77, 1.96, 18.74], [4.13, 3.92, 18.78], [0.0, 3.92, 20.71], [2.77, 3.92, 20.71], [1.42, 5.84, 20.71], [1.42, 2.0, 20.71], [4.13, 3.92, 22.63], [2.77, 1.96, 22.67], [2.77, 5.88, 22.67], [4.13, 0.0, 22.71], [0.0, 0.0, 24.63], [2.77, 0.0, 24.63], [1.42, 1.92, 24.63], [1.42, 5.92, 24.63], [4.13, 0.0, 26.54], [2.8, 5.87, 26.57], [2.76, 1.96, 26.59], [4.16, 3.91, 26.62], [0.01, 3.9, 28.56], [2.78, 3.9, 28.52], [1.42, 5.83, 28.53], [1.48, 2.03, 28.58], [4.07, 3.83, 30.49], [2.4, 5.46, 30.62], [0.1, 3.93, 48.3], [1.27, 5.89, 49.01], [2.42, 5.88, 46.84], [3.84, 3.92, 46.7], [5.22, 3.93, 44.68], [1.1, 5.89, 44.73], [2.43, 5.89, 42.68], [3.85, 3.93, 42.68], [5.2, 3.93, 40.65], [1.07, 5.89, 40.65], [2.43, 5.89, 38.62], [3.85, 3.93, 38.62], [5.2, 3.92, 36.59], [1.08, 5.89, 36.58], [2.44, 5.86, 34.53], [3.86, 3.9, 34.54], [5.38, 3.85, 32.64], [1.12, 5.91, 32.47], [0.1, 7.85, 48.3], [1.27, 1.96, 49.01], [2.42, 1.96, 46.84], [3.84, 7.85, 46.7], [5.22, 7.85, 44.68], [1.1, 1.97, 44.73], [2.43, 1.97, 42.68], [3.85, 7.85, 42.68], [5.2, 7.85, 40.65], [1.07, 1.97, 40.65], [2.43, 1.97, 38.62], [3.85, 7.85, 38.62], [5.21, 0.01, 36.61], [1.09, 1.97, 36.57], [2.37, 1.99, 34.47], [3.81, 0.02, 34.59], [0.01, 0.13, 32.94], [1.3, 1.97, 32.26]], "largest_force_eV_per_A": 0.019}, "notes_on_the_results": {"warnings": ["Cu₃VSe₄'s bare levels, and so the dipole, are those of its partly filled plane, and may be far from a real surface's. So may the line-up, where the crystals hardly bond."]}, "run_times": ["structure search with the learned potential PET-MAD and D3 (84 atoms): 152 s on 16 vCPUs (AMD EPYC).", "r²SCAN+rVV10 potentials and edges of a bulk crystal in our DFT code, 2 runs (2 to 8 atoms): 4 to 6 s each on 16 vCPUs (AMD EPYC, Intel Xeon).", "HSE06 band edges of a bulk crystal in our DFT code, 2 runs (2 to 8 atoms): 6 to 11 s each on 16 vCPUs (AMD EPYC, Intel Xeon).", "r²SCAN+rVV10 relaxation of a slab in our DFT code, 3 runs (36 to 84 atoms): 30 to 284 s each on 16 vCPUs (AMD EPYC, Intel Xeon).", "r²SCAN+rVV10 single point of a slab in our DFT code, 3 runs (36 to 84 atoms): 31 to 157 s each on 16 vCPUs (AMD EPYC, Intel Xeon)."]}